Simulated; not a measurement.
{"formula": "LaPoCl", "space_group": "P4/nmm", "property": "band gap", "method": {"name": "HSE06, without phonons or spin–orbit coupling, but for the values that name the coupling", "program": "dft", "known_error": "We have no test against measurement on compounds of Po or At, and in our tests on 56 of Tl, Pb or Bi, HSE06 without spin–orbit coupling missed the measured gap by 0.5 eV on average, and was usually too wide."}, "notes": ["The change that spin–orbit coupling makes to the gap is from HSE06 made self-consistent with it.", "The gap with the coupling is the one to compare with measurement.", "In our tests on 16 gaps under 4 eV, HSE06 with the coupling was 0.2 eV narrower than measured on average, and it can be 1 eV narrower in an ionic crystal.", "The remaining notes are on the crystal's structure and ground state.", "Nearly all the compounds of Po from which the hull is built are copies of like elements' compounds, so a missing competing phase is likelier than usual.", "The ground state's two gaps alone don't show whether spin–orbit coupling has inverted the bands."], "caution": "Some of these results are doubtful; see the notes after them.", "values": {"band_gap_eV": 0.93, "gap_type": "direct", "valence_top_at": "Γ", "conduction_bottom_at": "Γ", "least_direct_gap_eV": 0.93, "band_gap_with_spin_orbit_eV": 0.12, "least_direct_gap_with_spin_orbit_eV": 0.12}, "structure": {"origin_choice": 2, "cell": {"a": 4.589, "c": 8.436}, "sites": [["La", "2c", 0.25, 0.25, 0.2337], ["Po", "2c", 0.25, 0.25, 0.6369], ["Cl", "2a", 0.75, 0.25, 0]], "relaxed_in": "r²SCAN+rVV10", "starting_structure": "a guess, made by putting other elements into another crystal's structure, with its cell estimated from like compounds, by learned potentials and a fit to DFT's volumes"}, "ground_state": {"method": "r²SCAN+rVV10", "program": "dft", "energy_above_hull_meV_per_atom": 0, "band_gap_eV": 0.77, "band_gap_with_spin_orbit_eV": 0.11, "magnetic_order": "none"}, "notes_on_the_results": {"notes": ["In so narrow a gap the coupling may have inverted the bands, which this calculation doesn't check."]}, "run_times": {"this_property": ["HSE06 single point with band energies (6 atoms, 108 k-points, bands at 1 k-point): 13 s on 16 vCPUs (AMD EPYC).", "HSE06+SOC single point (6 atoms, 108 k-points): 5.0 min on 16 vCPUs (Intel Xeon).", "HSE06+SOC single point with band energies (6 atoms, 108 k-points, bands at 3 k-points): 5.9 min on 16 vCPUs (AMD EPYC).", "Together these used 3.0 vCPU-hours."]}}